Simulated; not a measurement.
{"series": "The size of Ag on a site of Al in crystals with a gap, at the charge -1", "what_changes": "the host", "about": "These values are gathered from the members' own records, and the series may have further members that aren't given here. A pair of members is compared in the methods that have both. The methods disagree on it if two put it in opposite orders, each by more than any stated margin, and it's otherwise too close to tell if one is within that margin. Signs are counted likewise. A percentage is null where the mean size is within the margin. Agreement between methods doesn't show that they're right.", "quantities": [{"quantity": "the relaxation volume with the Fermi level tied to the valence band's edge, in Å³", "methods_and_checks": ["Plane-wave PAW DFT, from supercells' stresses, with each method on its own lattice. Against measurements, and as a share of their mean size, HSE06 missed the volumes of 12 dopants in Si, Ge, GaAs and diamond by 20% on average, the pressure shifts of 16 levels in Si, Ge, GaAs and InP by 19%, and the traceless dipoles of 6 defects in Si and diamond by 26%, with every clear sign right. Most of those levels' shifts are largely the band's own. No other host was checked, and so no oxide or nitride."], "members": [{"member": "wurtzite AlN", "HSE06": 9.6, "DD-r²SCAN": 9.7, "r²SCAN": 9.7}, {"member": "α-Al2O3", "HSE06": 11.8, "DD-r²SCAN": 11.5, "r²SCAN": 11.9}], "agreement": {"margin": 0.7, "all methods": {"on_each_member's_sign": {"agree": 2, "disagree": 0}, "on_each_pair's_order": {"agree": 1, "disagree": 0}}, "DD-r²SCAN against HSE06": {"on_each_member's_sign": {"agree": 2, "disagree": 0}, "on_each_pair's_order": {"agree": 1, "disagree": 0}, "mean_difference": -0.1, "mean_absolute_difference_as_percent_of_the_mean_size": 1.9, "mean_absolute_difference_in_changes_between_members_as_percent_of_their_mean_size": 18.2}, "r²SCAN against HSE06": {"on_each_member's_sign": {"agree": 2, "disagree": 0}, "on_each_pair's_order": {"agree": 1, "disagree": 0}, "mean_difference": 0.1, "mean_absolute_difference_as_percent_of_the_mean_size": 0.9, "mean_absolute_difference_in_changes_between_members_as_percent_of_their_mean_size": 0.0}}}]}